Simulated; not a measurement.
{"formula": "Ca8Bi3Sb3", "space_group": "C2", "property": "phonon spectrum", "method": {"name": "harmonic phonons by finite displacements in r²SCAN+rVV10", "program": "The DFT code for the forces and phonopy 4.13 for the dynamical matrices, with our own scripts for the force constants, their interpolation and the sums", "known_error": "In our tests on crystals that r²SCAN makes metals without moments, the entropy at 298 K was typically 2% from the measured one and at worst 13% too low (13 crystals), the highest optical frequency at Γ, without any longitudinal shift, typically 4% and at worst 14% (14), and the zone's boundary wasn't tested. Those tests had phonopy's usual interpolation, and not this one, which hasn't been tested against measurement. It's least sure for the softest sound waves, which it can make too stiff or too soft, and so for the displacements, above all in layers, chains or molecules."}, "notes": ["The force constants are from frozen waves at 6 distinct wavevectors, on a superlattice that is at least 16 Å across.", "The electrons are smeared by 0.15 eV, which weakens any anomaly that comes from the Fermi surface.", "The sums over the modes are given whether or not the crystal survives to each temperature, and leave out anharmonicity, thermal expansion and the electrons' part.", "The k-points can move a metal's low modes far: in our tests a denser mesh raised one by half in one metal, and made a large imaginary one real in another.", "An instability that the Fermi surface causes between the calculated wavevectors could be missed, as could a weak one to a uniform strain.", "The Debye temperature is that of a Debye spectrum with the same mean frequency, and can lie far from the usual one, which rests on the sound waves.", "Wavevectors q are in the reciprocal axes of the conventional cell.", "The vibrations are calculated without spin–orbit coupling, which can shift them with such heavy atoms."], "caution": "The crystal's structure or ground state is in some doubt; see the notes after the results.", "values": {"has_imaginary_modes": false, "highest_frequency_cm-1": 195, "optical_frequencies_at_gamma_cm-1": [56, 57, 59, 59, 62, 63, 67, 72, 77, 79, 80, 84, 85, 92, 92, 132, 132, 134, 134, 134, 136, 140, 150, 157, 160, 164, 165, 168, 169, 169, 172, 173, 173, 174, 175, 178, 180, 191, 194], "frequencies_at_zone_boundary_cm-1": {"q = (1/2, 1/2, 1/2)": [36, 38, 48, 51, 54, 56, 58, 61, 65, 70, 74, 77, 81, 81, 84, 86, 89, 97, 129, 130, 131, 132, 136, 138, 139, 142, 144, 146, 150, 151, 160, 164, 170, 171, 175, 177, 182, 183, 189, 190, 191, 191], "q = (0, 0, 1/2)": [37, 43, 49, 50, 57, 57, 61, 62, 65, 67, 67, 78, 78, 79, 80, 86, 93, 96, 127, 127, 130, 133, 134, 136, 137, 142, 148, 150, 151, 154, 163, 164, 170, 173, 175, 178, 182, 185, 187, 187, 189, 195], "q = (1/2, 1/2, 0)": [37, 40, 47, 53, 57, 57, 60, 61, 63, 68, 73, 77, 79, 81, 83, 85, 88, 92, 126, 127, 129, 130, 134, 136, 137, 140, 148, 151, 153, 154, 164, 166, 170, 172, 175, 177, 181, 184, 187, 190, 191, 192], "q = (1, 0, 1/2)": [38, 38, 50, 50, 55, 56, 57, 62, 63, 68, 73, 74, 80, 80, 85, 86, 87, 97, 125, 126, 130, 133, 135, 138, 138, 142, 148, 150, 152, 154, 163, 164, 169, 173, 175, 176, 180, 184, 186, 190, 190, 194], "q = (1, 0, 0)": [41, 43, 46, 48, 49, 51, 52, 54, 54, 61, 65, 65, 77, 80, 84, 90, 91, 97, 138, 140, 141, 141, 143, 145, 146, 146, 148, 151, 158, 160, 163, 165, 165, 166, 167, 169, 181, 183, 184, 187, 190, 190]}, "dispersion_cm-1": {"(ζ, 0, 0)": {"ζ = 0": [0, 0, 0, 56, 57, 59, 59, 62, 63, 67, 72, 77, 79, 80, 84, 85, 92, 92, 132, 132, 133, 134, 134, 136, 139, 150, 157, 160, 164, 165, 168, 169, 169, 172, 173, 173, 174, 175, 178, 180, 191, 194], "ζ = 1/2*": [26, 27, 51, 52, 55, 57, 59, 60, 63, 65, 70, 71, 75, 82, 85, 86, 88, 95, 126, 127, 130, 132, 138, 142, 143, 149, 151, 153, 155, 161, 163, 168, 170, 171, 171, 174, 176, 184, 185, 186, 189, 193], "ζ = 1": [41, 43, 46, 48, 49, 51, 52, 54, 54, 61, 65, 65, 77, 80, 84, 90, 91, 97, 138, 140, 141, 141, 143, 145, 146, 146, 148, 151, 158, 160, 163, 165, 165, 166, 167, 169, 181, 183, 184, 187, 190, 190]}, "(0, ζ, 0)": {"ζ = 0": [0, 0, 0, 56, 57, 59, 59, 62, 63, 67, 72, 77, 79, 80, 84, 85, 92, 92, 132, 132, 133, 134, 134, 136, 139, 150, 157, 160, 164, 165, 168, 169, 169, 172, 173, 173, 174, 175, 178, 180, 191, 194], "ζ = 1/2*": [26, 30, 49, 51, 54, 55, 57, 59, 61, 70, 73, 75, 79, 80, 82, 87, 91, 92, 129, 131, 133, 135, 136, 138, 142, 148, 151, 151, 155, 158, 163, 165, 169, 169, 172, 174, 179, 183, 186, 188, 190, 191], "ζ = 1": [41, 43, 46, 48, 49, 51, 52, 54, 54, 61, 65, 65, 77, 80, 84, 90, 91, 97, 138, 140, 141, 141, 143, 145, 146, 146, 148, 151, 158, 160, 163, 165, 165, 166, 167, 169, 181, 183, 184, 187, 190, 190]}, "(0, 0, ζ)": {"ζ = 0": [0, 0, 0, 56, 57, 59, 59, 62, 63, 67, 72, 77, 79, 80, 84, 85, 92, 92, 132, 132, 133, 134, 134, 136, 139, 150, 157, 160, 164, 165, 168, 169, 169, 172, 173, 173, 174, 175, 178, 180, 191, 194], "ζ = 1/4*": [21, 28, 40, 54, 56, 57, 60, 61, 64, 65, 73, 74, 77, 83, 84, 85, 92, 93, 128, 129, 131, 134, 135, 139, 140, 146, 153, 155, 157, 158, 159, 168, 169, 172, 174, 177, 178, 182, 183, 188, 188, 193], "ζ = 1/2": [37, 43, 49, 50, 57, 57, 61, 62, 65, 67, 67, 78, 78, 79, 80, 86, 93, 96, 127, 127, 130, 133, 134, 136, 137, 142, 148, 150, 151, 154, 163, 164, 170, 173, 175, 178, 182, 185, 187, 187, 189, 195]}}, "density_of_states": {"bin_width_cm-1": 10, "percent_of_modes": [0, 0, 1, 2, 4, 10, 7, 7, 8, 4, 0, 0, 3, 12, 8, 6, 7, 8, 10, 4]}, "mean_frequency_cm-1": 119, "mean_frequency_by_element_cm-1": {"Ca": 150, "Bi": 65, "Sb": 92}, "debye_temperature_of_the_mean_frequency_K": 229, "widest_gap_cm-1": 26, "branch_groups": [{"branches": 18, "range_cm-1": [0, 99], "kinetic_energy_percent": {"Bi": 46, "Sb": 40, "Ca": 14}}, {"branches": 24, "range_cm-1": [125, 195], "kinetic_energy_percent": {"Ca": 89}}], "zero_point_energy_meV_per_atom": 22.2, "vibrational_free_energy_meV_per_atom": {"50 K": 21, "100 K": 15, "200 K": -12, "298 K": -50, "600 K": -211, "1000 K": -484}, "vibrational_entropy_J_per_K_mol_atoms": {"50 K": 6.8, "100 K": 17.5, "200 K": 32.4, "298 K": 41.9, "600 K": 59.1, "1000 K": 71.8}, "isochoric_heat_capacity_J_per_K_mol_atoms": {"50 K": 11.2, "100 K": 19.2, "200 K": 23.2, "298 K": 24.2, "600 K": 24.7, "1000 K": 24.9}, "isochoric_specific_heat_at_298_K_J_per_g_K": 0.258, "mean_on_site_force_constant_N_per_m": {"Ca": 56, "Bi": 64, "Sb": 70}, "rms_displacement_along_one_axis_at_298_K_Å": {"Ca": 0.119, "Bi": 0.115, "Sb": 0.109}, "rms_displacement_along_one_axis_at_0_K_Å": {"Ca": 0.056, "Bi": 0.038, "Sb": 0.042}, "rms_displacement_by_axis_at_298_K_Å": {"Ca": {"a": 0.119, "b": 0.118, "c": 0.117}, "Bi": {"a": 0.118, "b": 0.115, "c": 0.116}, "Sb": {"a": 0.107, "b": 0.108, "c": 0.105}}}, "structure": {"cell": {"a": 13.419, "b": 9.494, "c": 9.485, "beta": 134.61}, "sites": [["Ca", "4c", 0.0762, 0, 0.2574], ["Ca", "4c", 0.0777, 0.6471, 0.4029], ["Ca", "4c", 0.1699, 0.2442, 0.7416], ["Ca", "4c", 0.177, 0.3925, 0.1054], ["Bi", "2a", 0, 0.7001, 0], ["Bi", "4c", 0.249, 0.5681, 0.8769], ["Sb", "2b", 0, 0.9428, 0.5], ["Sb", "4c", 0.1241, 0.3235, 0.3746]], "relaxed_in": "r²SCAN+rVV10", "starting_structure": "a guess, made by putting other elements into another crystal's structure, and relaxing or resizing it with learned potentials"}, "ground_state": {"method": "r²SCAN+rVV10", "program": "dft", "energy_above_hull_meV_per_atom": 15, "magnetic_order": "none"}, "notes_on_the_results": {"notes": ["For the interpolation, each force constant is shared among its pair's periodic images, with weights that fall as the seventh power of their distance, and the shares are then adjusted to meet Born and Huang's conditions of rotational invariance and zero stress. That leaves the modes at the superlattice's own wavevectors as they were calculated.", "The zone's boundary is listed only where a wave doubles the cell. The softest mode there has 67% of its kinetic energy on Bi, 19% on Ca and 14% on Sb. Bi moves furthest.", "The dispersion's lines are in the reciprocal axes of the conventional cell, and run from Γ up to the wave that doubles the primitive cell. A point with * is interpolated, which is least sure for the lowest branches, and can make a real mode imaginary, or an imaginary one real.", "The remaining notes are on the crystal's structure and ground state.", "Spin–orbit coupling takes the ground state's density of states at the Fermi level from 0.66 to 0.43 per eV per atom. So large a change may come from a sharp peak, and is then unreliable."]}, "run_times": {"this_property": ["r²SCAN+rVV10 single point, 194 runs: from 20 s (14 atoms, 128 k-points) to 2.9 min (28 atoms, 64 k-points) on 16 vCPUs, summing to 4.9 h.", "phonopy, phonon spectrum and thermal properties from given force constants (14 atoms): 1 s on 4 vCPUs (AMD EPYC).", "phonopy, phonon spectrum and thermal properties from given force constants (14 atoms): 3 s on 1 vCPU (Intel Xeon).", "phonopy, phonon density of states from given force constants (14 atoms): 1 s on 1 vCPU (Intel Xeon).", "phonopy, phonon dispersion from given force constants (14 atoms): 1 s on 1 vCPU (Intel Xeon).", "Together these used 78 vCPU-hours."]}}